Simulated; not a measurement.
{"material": "Fm-3m Fe₃Al(110) on Pnma GdScO₃(001)", "family": "metals on semiconductors and insulators", "design": {"substrate": "GdScO3", "film": "Fe3Al", "fit": 1}, "method": "One abrupt interface between two stoichiometric slabs in vacuum, at 0 K, with the film strained to the substrate. Indices are on the axes of each space group's standard setting. Each crystal was relaxed beforehand in r²SCAN+rVV10 in VASP. The learned potential PET-MAD ranked its faces and endings, and with D3 chose the arrangement, and but for magnetic metals and some other magnets set the film's thinning and inner displacements and each slab's far face, which DFT holds as they are. r²SCAN+rVV10 in our DFT code (PAW, 480 eV, dipole correction) relaxed up to 6 Å on each side of the interface, and the same atoms of each slab alone, for up to three pairs of endings. The values are those of the pair with the highest work of separation less the cost of its two cuts, which is the potential's less what the bare slabs gain in DFT. Band edges are those of the unstrained bulk crystals in HSE06, plus any spin–orbit shift from r²SCAN in VASP, lined up by the atoms' potentials in each slab's middle, and followed to the interface along any field there.", "check_against_measurements": {"summary": "The barriers were compared with published measurements on 249 pairs, whatever face was measured and with a pair's two barriers related by its measured gap, and were 0.45 eV off for electrons and 0.53 for holes (root mean square), with the largest misses on wide gaps. Their differences between two substrates under one metal beat predicting none, though for electrons only narrowly without the gaps of over 5 eV, but those between two metals on one substrate didn't: they were 0.44 eV off against 0.38, though 70% of those measured at 0.2 eV or more had the right sign. The works were compared with those of 62 pairs, mostly from liquid drops on ceramics or glass and then raised by 28% (the median by which the solid metals' calculated surface energies exceed their liquids' measured surface tensions), and were 0.76 J/m² too high on average, most of all on nitrides, SiC and diamond, and their differences were worse than predicting none (1.04 against 0.54 J/m²). The dipole is unchecked. Where two metals' barriers were calculated to differ by 0.65 eV or more, the measured difference was typically a third of that, so a ranking of metals is the calculation's, and may not hold in real contacts. The 25 electron barriers that were calculated at 0.6 eV or less, with 1.5 eV or more for holes, were 0.5 eV too low on average. About a fifth of the library was added after this comparison: most of its magnets, ordered alloys and semimetals, every crystal of over 24 atoms, and those with Pr, Nd or a noble gas. Eleven electron barriers with those metals, seven of them Cr's, were then 0.77 eV off, or 0.43 without Cr on BN, which was 2.2 eV too low. Three more were stopped unfinished.", "properties": {"electron barrier": {"bar": "missed, with an error in a change of substrate of 0.63 eV, against a bar of 0.40 and 1.31 for predicting no change", "least_change_taken_as_resolved": "0.65 eV"}, "hole barrier": {"bar": "missed, with an error in a change of substrate of 0.80 eV, against a bar of 0.40 and 1.71 for predicting no change", "least_change_taken_as_resolved": "0.8 eV"}}, "failed": {"a barrier's change between two metals on one substrate": "an error of 0.44 eV, against a bar of 0.40 and 0.38 for predicting no change", "work of separation": "an error in a change of 1.04 J/m², against a bar of 0.45 and 0.54 for predicting no change"}}, "known_limit": "Against measurements of liquid metals on crystals with a gap, this method's works of separation did worse than predicting no change. They are those of ideal, clean faces, and can be many times the measured ones, above all on diamond, SiC and nitrides. Where our DFT code holds a lanthanide's 4f shell in the core, it uses pslibrary's PAW files with an added f projector. That projector was set by agreement with VASP, so a repeat in VASP isn't wholly independent.", "warnings": ["r²SCAN often makes a magnetic metal's moments too large, as it may Fe₃Al's.", "The 4f electrons of Gd are held in the core, as for a trivalent atom, by pslibrary's PAW files with an added f projector that was set by agreement with VASP.", "Nothing tests how far the two crystals would react in time, or whether this interface could be grown. Other faces, endings or oxygen contents can give very different values."], "substrate": {"formula": "GdScO3", "space_group": "Pnma", "lattice_lengths_A": [5.74, 7.91, 5.451], "face": "(001)", "cells_in_the_ending": 1, "outer_planes_before_relaxing": "O₂, O at 0.4 Å, Gd₂Sc₂ at 1.0 Å, O at 1.7 Å", "on_the_relaxed_bare_face": "each element's outermost atom lies at a depth of 0.0 Å for O, 0.7 Å for Gd and 0.8 Å for Sc", "hse06_gap_eV": 6.28, "r2scan_rvv10_gap_without_spin_orbit_coupling_eV": 5.03, "spin_orbit_coupling_included": true, "bare_ionisation_energy_eV": 6.68, "bare_electron_affinity_eV": 0.4}, "film": {"formula": "Fe3Al", "space_group": "Fm-3m", "lattice_lengths_A": [5.755, 5.755, 5.755], "face": "(110)", "cells_in_the_ending": 1, "outer_planes_before_relaxing": "Fe₃Al, Fe₃Al at 2.0 Å", "on_the_relaxed_bare_face": "each element's outermost atom lies at a depth of 0.0 Å for Al and 0.0 Å for Fe", "note": "The lattice lengths are the unstrained crystal's, and the bare levels the strained film's.", "bare_work_function_eV": 4.88}, "fit": "2 cells of Fe₃Al(110) on 1 of GdScO₃(001), with [001] along [100], in 45.4 Å² and 118 atoms; the film is strained by −0.2% and −2.8% in the plane and +1.7% along its normal", "values": {"electron_barrier_eV": 2.72, "hole_barrier_eV": 3.56, "work_of_separation_J_per_m2": 1.69, "shortest_distance_across_A": 1.92, "interface_dipole_eV": 1.76}, "standard_errors": {}, "definitions": {"electron_barrier_eV": "The substrate's conduction edge less the Fermi level.", "hole_barrier_eV": "The Fermi level less the substrate's valence edge.", "work_of_separation_J_per_m2": "The energy to part the interface into two relaxed slabs, with the film still strained.", "shortest_distance_across_A": "The shortest distance between an atom of the substrate and one of the film.", "interface_dipole_eV": "How far joining raises the film's levels against the substrate's, from where a common vacuum level puts them."}, "search": ["the learned potential PET-MAD, with D3's dispersion, relaxed 32 placings, and has a work of separation of 2.51 J/m² for this one", "GdScO₃ ends, before relaxing and in one cell of its face, in O₂, O at 0.4 Å, Gd₂Sc₂ at 1.0 Å, O at 1.7 Å", "Fe₃Al ends, before relaxing and in one cell of its face, in Fe₃Al, Fe₃Al at 2.0 Å", "the potential has no spin, and was given Y in place of Gd and Cr in place of Fe", "in the search, magnetic Fe₃Al kept its bulk's structure throughout"], "other_endings": [], "bonding": "shortest distance across 1.92 Å (Fe–O, the film's atom first); contacts within 1.17 times their covalent radii and 0.7 Å of both atoms' shortest: Fe–O 8.8 per nm² at 1.92–2.28 Å, Fe–Gd 4.4 per nm² at 2.97–3.00 Å, Al–Sc 4.4 per nm² at 3.05–3.13 Å, Al–Gd 2.2 per nm² at 3.58 Å", "magnetism": ["bulk Fe₃Al is ferromagnetic, with 2.6 µB on Fe and 7.3 µB for each formula unit, which came lowest from 10 collinear starts in VASP's r²SCAN before it was relaxed, by 131 meV for each magnetic atom; longer and non-collinear orders weren't tried, and the real crystal's may differ", "in our DFT code's spheres, which differ from VASP's, its magnetic atoms nearest the interface have 2.6 to 2.7 µB on Fe, against 2.7 to 2.8 µB on Fe at the bare face; inside the slab they have 2.5 to 2.6 µB on Fe", "with spins started as in the bulk, the joined cell has 89.1 µB, and its parts 89.7"], "moments_of_the_structures_atoms_bohr_magnetons": [0.0, 0.0, 0.0, -0.0, 0.0, 0.0, 0.0, -0.0, -0.0, -0.0, -0.0, -0.0, -0.0, 0.0, 0.0, 0.0, 0.0, -0.0, -0.0, -0.0, -0.0, -0.0, 0.0, 0.0, 0.0, 0.0, 0.0, 0.0, 0.0, 0.0, -0.0, -0.0, 0.0, 0.0, 0.0, 0.0, 0.0, 0.0, -0.0, -0.0, 0.0, 0.0, 0.0, -0.0, 0.0, -0.0, 0.0, 0.0, 0.0, 0.0, 0.0, 0.0, -0.0, 0.0, -0.0, -0.0, 0.0, 0.0, 0.0, 0.0, -0.0, -0.0, 0.0, -0.02, -0.01, -0.01, -0.0, 0.05, 0.05, 0.06, 2.83, 2.8, 2.79, -0.12, 2.61, 2.53, 2.53, -0.1, 2.61, 2.53, 2.54, -0.11, 2.6, 2.5, 2.57, -0.11, 2.59, 2.52, 2.41, -0.1, 2.68, 2.61, 2.55, -0.1, 2.83, 2.8, 2.79, -0.13, 2.61, 2.54, 2.53, -0.1, 2.59, 2.54, 2.56, -0.11, 2.61, 2.48, 2.49, -0.11, 2.64, 2.62, 2.41, -0.09, 2.64, 2.73, 2.57, -0.09], "structure": {"cell_A": [[5.74, 0.0, 0.0], [0.0, 7.91, 0.0], [0.0, 0.0, 43.2]], "symbols": "O O O Gd Sc Sc Gd O O O O O O Gd Sc Sc Gd O O O O O O Gd Sc Sc Gd O O O O O O Gd Sc Sc Gd O O O O O O Gd Sc Sc Gd O O O O O O Gd Sc Sc Gd O O O O O O Gd Sc Sc Gd O O O Fe Fe Fe Al Fe Fe Fe Al Fe Fe Fe Al Fe Fe Fe Al Fe Fe Fe Al Fe Fe Fe Al Fe Fe Fe Al Fe Fe Fe Al Fe Fe Fe Al Fe Fe Fe Al Fe Fe Fe Al Fe Fe Fe Al", "substrate_atoms": 70, "positions_from_the_learned_potential_A": [[2.09, 3.77, 6.6], [2.09, 0.19, 6.61], [0.33, 5.93, 6.86], [3.09, 1.98, 7.34], [0.23, 7.87, 7.39], [0.22, 4.0, 7.38], [2.61, 5.93, 7.38], [5.37, 1.98, 7.66], [4.08, 4.5, 8.45], [4.08, 7.36, 8.45], [1.09, 4.39, 9.14], [1.09, 7.46, 9.14], [2.53, 1.98, 9.41], [5.37, 5.93, 9.92], [2.91, 7.89, 10.08], [2.91, 3.97, 10.08], [0.37, 1.98, 10.19], [3.21, 5.93, 10.78], [4.62, 3.38, 11.12], [4.62, 0.58, 11.12], [1.76, 3.44, 11.74], [1.76, 0.51, 11.74], [0.3, 5.93, 12.1], [3.23, 1.98, 12.68], [0.0, 0.0, 12.78], [0.0, 3.95, 12.78], [2.51, 5.93, 12.88], [5.44, 1.98, 13.46], [3.98, 4.47, 13.82], [3.98, 7.4, 13.82], [1.11, 4.47, 14.46], [1.11, 7.4, 14.46], [2.57, 1.98, 14.82], [5.38, 5.93, 15.4], [2.87, 0.0, 15.5], [2.87, 3.95, 15.5], [0.36, 1.98, 15.6], [3.17, 5.93, 16.18], [4.63, 3.44, 16.54], [4.63, 0.51, 16.54], [1.76, 3.44, 17.19], [1.76, 0.51, 17.19], [0.3, 5.93, 17.55], [3.23, 1.98, 18.13], [0.0, 0.0, 18.23], [0.0, 3.95, 18.23], [2.51, 5.93, 18.33], [5.44, 1.98, 18.91], [3.98, 4.47, 19.27], [3.98, 7.4, 19.27], [1.12, 4.5, 19.9], [1.09, 7.4, 19.94], [2.54, 1.98, 20.27], [5.39, 5.92, 20.81], [2.86, 7.9, 20.93], [2.85, 3.94, 20.88], [0.33, 1.95, 21.03], [3.22, 5.93, 21.56], [4.6, 3.4, 21.98], [4.59, 0.54, 22.06], [1.69, 3.5, 22.61], [1.71, 0.54, 22.61], [0.32, 5.91, 22.96], [3.19, 2.01, 23.45], [0.05, 7.9, 23.68], [5.66, 3.96, 23.69], [2.55, 5.72, 23.62], [5.27, 1.96, 24.46], [3.68, 4.04, 24.56], [4.15, 7.3, 24.89], [1.37, 2.89, 36.6], [2.81, 0.91, 36.6], [5.68, 0.91, 36.6], [4.24, 2.89, 36.6], [4.24, 0.91, 34.53], [5.68, 2.89, 34.53], [2.81, 2.89, 34.53], [1.37, 0.91, 34.53], [1.37, 2.89, 32.46], [2.81, 0.91, 32.46], [5.68, 0.91, 32.46], [4.24, 2.89, 32.46], [4.24, 0.91, 30.39], [5.68, 2.89, 30.39], [2.81, 2.89, 30.39], [1.37, 0.91, 30.39], [1.37, 2.89, 28.32], [2.81, 0.91, 28.32], [5.68, 0.91, 28.32], [4.24, 2.89, 28.32], [4.24, 0.91, 26.25], [5.68, 2.89, 26.25], [2.81, 2.89, 26.25], [1.37, 0.91, 26.25], [1.37, 6.85, 36.6], [2.81, 4.87, 36.6], [5.68, 4.87, 36.6], [4.24, 6.85, 36.6], [4.24, 4.87, 34.53], [5.68, 6.85, 34.53], [2.81, 6.85, 34.53], [1.37, 4.87, 34.53], [1.37, 6.85, 32.46], [2.81, 4.87, 32.46], [5.68, 4.87, 32.46], [4.24, 6.85, 32.46], [4.24, 4.87, 30.39], [5.68, 6.85, 30.39], [2.81, 6.85, 30.39], [1.37, 4.87, 30.39], [1.37, 6.85, 28.32], [2.81, 4.87, 28.32], [5.68, 4.87, 28.32], [4.24, 6.85, 28.32], [4.24, 4.87, 26.25], [5.68, 6.85, 26.25], [2.81, 6.85, 26.25], [1.37, 4.87, 26.25]], "relaxed_positions_A": [[2.09, 3.77, 6.6], [2.09, 0.19, 6.61], [0.33, 5.93, 6.86], [3.09, 1.98, 7.34], [0.23, 7.87, 7.39], [0.22, 4.0, 7.38], [2.61, 5.93, 7.38], [5.37, 1.98, 7.66], [4.08, 4.5, 8.45], [4.08, 7.36, 8.45], [1.09, 4.39, 9.14], [1.09, 7.46, 9.14], [2.53, 1.98, 9.41], [5.37, 5.93, 9.92], [2.91, 7.89, 10.08], [2.91, 3.97, 10.08], [0.37, 1.98, 10.19], [3.21, 5.93, 10.78], [4.62, 3.38, 11.12], [4.62, 0.58, 11.12], [1.76, 3.44, 11.74], [1.76, 0.51, 11.74], [0.3, 5.93, 12.1], [3.23, 1.98, 12.68], [0.0, 0.0, 12.78], [0.0, 3.95, 12.78], [2.51, 5.93, 12.88], [5.44, 1.98, 13.46], [3.98, 4.47, 13.82], [3.98, 7.4, 13.82], [1.11, 4.47, 14.46], [1.11, 7.4, 14.46], [2.57, 1.98, 14.82], [5.38, 5.93, 15.4], [2.87, 0.0, 15.5], [2.87, 3.95, 15.5], [0.36, 1.98, 15.6], [3.17, 5.93, 16.18], [4.63, 3.44, 16.54], [4.63, 0.51, 16.54], [1.76, 3.44, 17.19], [1.76, 0.51, 17.19], [0.3, 5.93, 17.55], [3.23, 1.98, 18.13], [0.0, 0.0, 18.23], [0.0, 3.95, 18.23], [2.51, 5.93, 18.33], [5.44, 1.98, 18.91], [3.98, 4.47, 19.27], [3.98, 7.4, 19.27], [1.14, 4.49, 19.87], [1.11, 7.43, 19.93], [2.57, 1.96, 20.29], [5.37, 5.91, 20.83], [2.87, 7.92, 20.96], [2.86, 3.93, 20.94], [0.35, 1.94, 21.06], [3.15, 5.92, 21.56], [4.69, 3.52, 21.85], [4.65, 0.41, 21.99], [1.68, 3.4, 22.6], [1.78, 0.42, 22.75], [0.32, 5.93, 23.02], [3.08, 2.04, 23.78], [-0.08, 7.89, 23.69], [5.64, 3.97, 23.59], [2.56, 6.0, 23.67], [5.33, 1.98, 24.18], [3.77, 4.26, 24.33], [4.0, 7.36, 24.78], [1.07, 2.84, 36.74], [2.5, 0.87, 36.74], [5.37, 0.87, 36.74], [3.94, 2.84, 36.74], [3.94, 0.87, 34.67], [5.37, 2.84, 34.67], [2.5, 2.84, 34.67], [1.07, 0.87, 34.67], [1.07, 2.84, 32.6], [2.5, 0.87, 32.6], [5.37, 0.87, 32.6], [3.94, 2.84, 32.6], [3.95, 0.65, 30.56], [5.35, 2.63, 30.58], [2.53, 2.62, 30.52], [1.05, 0.65, 30.56], [0.98, 2.49, 28.54], [2.52, 0.55, 28.57], [5.39, 0.49, 28.5], [4.07, 2.48, 28.45], [3.88, 0.42, 26.57], [5.46, 2.26, 26.12], [2.44, 2.42, 26.68], [1.19, 0.35, 26.53], [1.07, 6.8, 36.74], [2.5, 4.82, 36.74], [5.37, 4.82, 36.74], [3.94, 6.8, 36.74], [3.94, 4.82, 34.67], [5.37, 6.8, 34.67], [2.5, 6.8, 34.67], [1.07, 4.82, 34.67], [1.07, 6.8, 32.6], [2.5, 4.82, 32.6], [5.37, 4.82, 32.6], [3.94, 6.8, 32.6], [3.94, 4.61, 30.53], [5.38, 6.57, 30.59], [2.5, 6.57, 30.58], [1.07, 4.59, 30.51], [1.04, 6.44, 28.54], [2.53, 4.43, 28.41], [5.34, 4.51, 28.45], [3.96, 6.46, 28.56], [4.01, 4.29, 26.23], [5.35, 6.39, 26.34], [2.49, 6.22, 26.63], [0.98, 4.35, 26.42]], "largest_force_eV_per_A": 0.067}, "run_times": ["structure search with the learned potential PET-MAD and D3 (118 atoms): 146 s on 16 vCPUs (Intel Xeon).", "r²SCAN+rVV10 potentials and edges of a bulk crystal in our DFT code (20 atoms): 10 s on 16 vCPUs (AMD EPYC).", "HSE06 band edges of a bulk crystal in our DFT code (20 atoms): 62 s on 60 vCPUs (AMD EPYC).", "r²SCAN+rVV10 relaxation of a slab in our DFT code, 3 runs (70 to 118 atoms): 356 to 3,799 s each on 16 vCPUs (AMD EPYC, Intel Xeon).", "r²SCAN+rVV10 single point of a slab in our DFT code (118 atoms): 1,199 s on 60 vCPUs (Intel Xeon).", "r²SCAN+rVV10 single point of a slab in our DFT code (70 atoms): 253 s on 16 vCPUs (Intel Xeon).", "r²SCAN+rVV10 relaxation of a slab in our DFT code (48 atoms): 150 s on 16 vCPUs (Intel Xeon).", "r²SCAN+rVV10 single point of a slab in our DFT code (48 atoms): 139 s on 16 vCPUs (Intel Xeon)."]}